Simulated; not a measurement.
{"formula": "Y3Ru2Rh", "space_group": "Cmmm", "property": "Bader charges", "method": {"name": "r²SCAN, with Bader's analysis of the density", "program": "our DFT code", "known_error": "In our tests on over 100 crystals, our DFT code's and VASP's mean charges of an element differed by 0.01 e in the median, and by about 0.3 e at most, in perchlorates, where our DFT code's match a calculation with all the electrons."}, "notes": ["Sites are numbered by element in the order of the structure's list, and are given only where an element's atoms differ by 0.05 e or more.", "A Bader charge is not an oxidation state: in a salt it's usually smaller, and in an alloy it also counts how the atoms share the space.", "Our own script averages the atoms' charges, and gives any maximum of the density on a bond between two like atoms of a non-metal or metalloid to those atoms.", "Electrons between the atoms, as in an electride, count as an atom's unless the density has a maximum there."], "values": {"mean_charges_e": {"Y": 1.54, "Ru": -1.54, "Rh": -1.52}, "charges_of_unlike_sites_e": {"Ru1": -1.57, "Ru2": -1.5, "Ru3": -1.55}, "mean_basin_volumes_Å3": {"Y": 14.4, "Ru": 24.9, "Rh": 24.8}}, "structure": {"cell": {"a": 4.809, "b": 14.414, "c": 6.793}, "sites": [["Y", "4k", 0, 0, 0.2481], ["Y", "8n", 0, 0.3341, 0.2473], ["Ru", "2b", 0.5, 0, 0], ["Ru", "2c", 0.5, 0, 0.5], ["Ru", "4i", 0, 0.1673, 0], ["Rh", "4j", 0, 0.1666, 0.5]], "relaxed_in": "r²SCAN", "starting_structure": "a guess, made by putting other elements into another crystal's structure, and relaxing or resizing it with learned potentials"}, "ground_state": {"method": "r²SCAN", "program": "our DFT code", "energy_above_hull_meV_per_atom": 13, "magnetic_order": "none"}, "run_times": {"this_property": ["Our DFT code, r²SCAN single point with Bader charges (12 atoms, 420 k-points): 10 s on 16 vCPUs (AMD EPYC)."]}}